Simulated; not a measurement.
{"title": "Diffusion of Ar through TaC, as an interstitial", "series": ["Ar in conducting carbides, between the sites", "Light impurities in TaC, between the sites"], "method": "Plane-wave PAW DFT in VASP 6.6.1, in a neutral periodic cell of the ideal crystal, of fixed size, with no spin–orbit coupling. The supercells have no spin, though PBEsol tested the guest's main structures for a moment. The learned potentials PET-OMat-S 1.0 and PET-MAD-S 1.6 proposed structures and shaped the optimiser's steps, and give none of the values. r²SCAN relaxed them with quicker settings: a coarse 2×2×2 k-mesh, a smearing of 0.2 eV, a cutoff of 400 eV, and softer PAW datasets, some with fewer semicore shells. Those also gave the guest's force constants, by central differences with the host held still. Its final energies are single points at 500 eV, with the recommended or harder datasets, on a 5×5×5 mesh in the coarse mesh's density (Harris's energy), extrapolated from a smearing of 0.1 eV to none. For those each structure was given any symmetry that it had within 0.1 Å, and stretched to those datasets' lattice, which was relaxed at 800 eV. r²SCAN+rVV10, PBEsol and RPBE gave single points at those structures on the coarse mesh, stretched to each one's own lattice (for r²SCAN+rVV10 only to first order, by the pressure), and take r²SCAN's correction for the mesh and its force constants. Each relaxed its own gases and elements.", "search": "Between them the potentials found 18 forms and tried 184 paths. r²SCAN's runs on those that could matter numbered 18 for single points, 3 for relaxations and 4 for searches for saddles. Each new saddle that converged was followed down to its ends. Twenty random cases were searched again, harder and from another seed but with the same potentials. They gave no path that was over 0.02 eV (1%) lower. The guest may push out a host atom that stays near, but the crystal has no other defect. In a real film, grain boundaries are often much faster than the lattice.", "definitions": "A migration barrier is the highest saddle of the lowest path found on which the guest can travel without end in those directions, over its lowest form. Directions are on the conventional cell's three axes. The diffusivity is a lone interstitial's, from harmonic transition-state theory for each hop found, summed over the crystal's network of them. It counts only the guest's own vibrations, and leaves out the host's, tunnelling, recrossing, expansion, melting and changes of phase. The theory fails where a barrier is under a few kT, and an error of 0.1 eV is 0.75 decades at 400 °C. The activation energy and D₀ are those of the tangent to ln D against 1/kT. The permeability is the interstitials' steady flux times a film's thickness, with 1 bar of each named gas on one side and no guest on the other. It assumes a dilute solution, surfaces in equilibrium with the gases, and that no compound of the guest forms, so under a reactive gas it's only a coefficient, to be scaled down to the guest's real activity. A relaxation volume is the defect's swelling of the crystal at a fixed shape: the rise in the cell's pressure times its volume, over the bulk modulus for an even scaling of the perfect crystal. A free crystal's can differ much where the crystal is anisotropic or its atoms shift under pressure, and a small one even in sign. The strain energy is roughly what the even swelling would release, and hasn't been taken off.", "known_errors": "We found no sound measurement for this sort of guest and host, so these values are unchecked. In tests, a still finer mesh moved barriers by up to 0.04 eV (3%) in eight cases, harder datasets at 600 eV by up to 0.01 eV (1%) in six, and a self-consistent density by as much in five. The fine mesh's own correction can be 0.2 eV (about 10%), so the path that the coarse one chose may not be quite the lowest. The cell's size wasn't tested. Relaxation volumes come from the coarse mesh, and were up to 12% off for five interstitials, and probably about 20% for copper's vacancy, though one doubtful test gave 50%. A hop that seemed to lie well under the highest had only one single point, which can miss its top.", "doubts": ["Some of these results are doubtful; see the notes after them."], "host": {"name": "TaC", "structure": "rock salt", "space_group": "Fm-3m (225)", "r²SCAN lattice constants, Å": [4.467, 4.467, 4.467], "r²SCAN bulk modulus, under a uniform stretch with no relaxation, GPa": 339, "supercell": "128 sites, about 13 Å or more from their images", "formation energy, eV per atom": {"r²SCAN": -0.72, "r²SCAN+rVV10": -0.72, "PBEsol": -0.67, "RPBE": -0.64}, "r²SCAN mean Bader charges, e": {"Ta": 1.94, "C": -1.94}}, "traps": "In r²SCAN, the C vacancy binds this guest by 4.96 eV. In r²SCAN, the Ta vacancy binds this guest by 6.01 eV. With vacancies in equilibrium, r²SCAN has at most about 10^-32 of the guests as interstitials at 400 °C. So a measured diffusivity would be that much lower, unless the guest moves faster with vacancies, which wasn't calculated. Such traps lower the effective diffusivity, but not the steady permeation by interstitials.", "values": {"migration barrier in all three dimensions, eV": {"static": {"r²SCAN": 3.53, "r²SCAN+rVV10": 3.49, "PBEsol": 3.4, "RPBE": 3.33}, "with zero-point energies": {"r²SCAN": 3.53, "r²SCAN+rVV10": 3.5, "PBEsol": 3.4, "RPBE": 3.33}}, "agreement": "r²SCAN, r²SCAN+rVV10, PBEsol and RPBE put the lowest static barrier from 3.33 to 3.53 eV, a spread of 6% of r²SCAN's value.", "diffusivity": {"log₁₀ D, with D in m²/s": {"100 °C": {"r²SCAN": -55.3, "r²SCAN+rVV10": -54.9, "PBEsol": -53.6, "RPBE": -52.7}, "400 °C": {"r²SCAN": -34.1, "r²SCAN+rVV10": -33.9, "PBEsol": -33.2, "RPBE": -32.7}, "800 °C": {"r²SCAN": -24.3, "r²SCAN+rVV10": -24.2, "PBEsol": -23.7, "RPBE": -23.5}}, "activation energy at 400 °C, eV": {"r²SCAN": 3.51, "r²SCAN+rVV10": 3.48, "PBEsol": 3.39, "RPBE": 3.32}, "log₁₀ D₀ at 400 °C, with D₀ in m²/s": {"r²SCAN": -7.8, "r²SCAN+rVV10": -7.8, "PBEsol": -7.8, "RPBE": -7.9}}, "log₁₀ of the permeability, in atoms m⁻¹ s⁻¹": {"under Ar": {"100 °C": {"r²SCAN": -224.5, "r²SCAN+rVV10": -223.0, "PBEsol": -219.3, "RPBE": -224.5}, "400 °C": {"r²SCAN": -117.7, "r²SCAN+rVV10": -116.9, "PBEsol": -114.8, "RPBE": -117.7}, "800 °C": {"r²SCAN": -68.1, "r²SCAN+rVV10": -67.6, "PBEsol": -66.3, "RPBE": -68.1}}}}, "the lowest form, in r²SCAN": {"form": "The guest is on a site of C, 0.24 Å from its centre. An atom of C (2.4 Å from the guest) lies off the sites, or shares one.", "guest's nearest atoms' distances, Å": {"C": [2.38, 2.89, 3.03, 3.03, 3.03, 3.03], "Ta": [2.45, 2.45, 2.56, 2.56, 2.74, 2.74]}, "guest's Bader charge, e": -0.25, "guest's Bader volume, Å³": 13.4, "quanta of the guest's vibrations, meV": [28, 30, 42], "relaxation volume, Å³": 24.5, "strain energy of the fixed cell, eV": 0.45, "atoms around the guest (x y z from it, Å)": "C 0.00 -1.68 -1.68; Ta 0.00 -0.19 2.44; Ta 0.00 2.44 -0.19; Ta -2.55 -0.19 -0.19; Ta 2.55 -0.19 -0.19; Ta 0.00 -2.74 0.03; Ta 0.00 0.03 -2.74; C 0.00 2.04 2.04; C 2.22 -0.17 2.06; C -2.22 2.06 -0.17; C 2.22 2.06 -0.17; C -2.22 -0.17 2.06; C 0.00 2.12 -2.41; C 0.00 -2.41 2.12; C 2.24 -2.40 -0.13; C -2.24 -0.13 -2.40; C 2.24 -0.13 -2.40; C -2.24 -2.40 -0.13"}, "the highest saddle for travel in all three dimensions, in r²SCAN": {"on a hop in which": "an atom of C moves 1.74 Å and the guest moves 1.48 Å", "form": "The guest lies 1.5 Å from the nearest site, which is one of C.", "guest's nearest atoms' distances, Å": {"C": [2.08, 2.32, 2.32, 2.32], "Ta": [2.27, 2.27, 2.27, 2.53]}, "guest's Bader charge, e": -0.29, "guest's Bader volume, Å³": 11.1, "quanta of the guest's vibrations across the path, meV": [53, 53], "relaxation volume, Å³": 24.6, "strain energy of the fixed cell, eV": 0.45, "atoms around the guest (x y z from it, Å)": "C -1.20 -1.20 -1.20; Ta -1.06 -1.06 1.71; Ta -1.06 1.71 -1.06; Ta 1.71 -1.06 -1.06; C -0.95 1.50 1.50; C 1.50 -0.95 1.50; C 1.50 1.50 -0.95; Ta 1.46 1.46 1.46; Ta -3.18 -0.89 -0.89; Ta -0.89 -3.18 -0.89; Ta -0.89 -0.89 -3.18"}, "path": {"about": "These hops can be repeated without end, with any steps between forms that differ by under 0.35 Å, which are taken to have no barrier and aren't listed. Energies here are r²SCAN's with the quicker settings, which can be 0.1 eV or more off, over form A, which is the lowest. A form with no energy wasn't fully relaxed in DFT, and its shape may be a learned potential's.", "forms": {"A": {"energy, eV": 0.0, "form": "The guest is on a site of C, 0.24 Å from its centre. An atom of C (2.4 Å from the guest) lies off the sites, or shares one.", "guest's nearest atoms' distances, Å": {"C": [2.38, 2.89, 3.03, 3.03, 3.03, 3.03], "Ta": [2.45, 2.45, 2.56, 2.56, 2.74, 2.74]}}, "B": {"energy, eV": 0.07, "form": "The guest is on a site of C, 0.4 Å from its centre. An atom of C (2.4 Å from the guest) lies off the sites, or shares one.", "guest's nearest atoms' distances, Å": {"Ta": [2.39, 2.39, 2.44, 2.67, 2.8, 2.8], "C": [2.43, 2.78, 2.86, 2.86, 3.07, 3.07]}}, "C": {"energy, eV": null, "form": "The guest lies 1.88 Å from the nearest site, which is one of C.", "guest's nearest atoms' distances, Å": {"C": [2.18, 2.22, 2.22, 2.24], "Ta": [2.27, 2.29, 2.29, 2.31]}}}, "hops": [{"from": "A", "to": "B", "top, eV": null, "note": "No saddle was shown to join these forms. The path is a learned potential's or a straight one, which DFT checked only by single points."}, {"from": "B", "to": "C", "in which": "an atom of C moves 1.74 Å and the guest moves 1.48 Å", "top, eV": 3.46}, {"from": "C", "to": "B", "in which": "an atom of C moves 1.74 Å and the guest moves 1.48 Å", "top, eV": 3.46}, {"from": "B", "to": "A", "top, eV": null, "note": "No saddle was shown to join these forms. The path is a learned potential's or a straight one, which DFT checked only by single points."}]}, "notes_on_the_results": {"doubts": ["The fixed cell holds 0.45 eV of strain with the lowest interstitial, and in a larger one its energy would probably be lower by half of that or more.", "The fixed cell holds 0.45 eV of strain with the highest saddle, and in a larger one its energy would probably be lower by half of that or more.", "So high a barrier has many rival paths, and may be too high."]}, "run_times": ["a perfect crystal, relaxed in r²SCAN in VASP, 4 runs (1 to 2 atoms): 60 to 200 s each on 32 vCPUs (AMD EPYC).", "a perfect crystal, relaxed in PBEsol in VASP, 3 runs (1 to 2 atoms): 45 to 65 s each on 32 vCPUs (AMD EPYC, Intel Xeon).", "a perfect crystal, relaxed in RPBE in VASP, 3 runs (1 to 2 atoms): 35 to 79 s each on 32 vCPUs (AMD EPYC, Intel Xeon).", "a perfect crystal, relaxed in r²SCAN+rVV10 in VASP, 3 runs (1 to 2 atoms): 43 to 73 s each on 32 vCPUs (AMD EPYC).", "a reference gas, relaxed in r²SCAN in VASP, with its vibrations (1 atoms): 55 s on 16 vCPUs (AMD EPYC).", "a reference gas, relaxed in PBEsol in VASP, with its vibrations (1 atoms): 25 s on 16 vCPUs (Intel Xeon).", "a reference gas, relaxed in RPBE in VASP, with its vibrations (1 atoms): 31 s on 16 vCPUs (AMD EPYC).", "a reference gas, relaxed in r²SCAN+rVV10 in VASP, with its vibrations (1 atoms): 80 s on 16 vCPUs (Intel Xeon).", "single points in r²SCAN and r²SCAN+rVV10 in VASP, with Bader charges by critic2, and r²SCAN's levels on the fine mesh, 4 runs (128 to 129 atoms): 4,446 to 6,491 s each on 32 vCPUs (AMD EPYC, Intel Xeon).", "a PBEsol single point in VASP, on the coarse mesh, 4 runs (128 to 129 atoms): 874 to 1,273 s each on 16 vCPUs (AMD EPYC, Intel Xeon).", "a RPBE single point in VASP, on the coarse mesh, 4 runs (128 to 129 atoms): 1,016 to 1,470 s each on 16 vCPUs (AMD EPYC, Intel Xeon).", "a search for forms and paths with the learned potential PET-OMat-S 1.0, which only proposes structures (129 atoms): 2,120 s on 8 vCPUs (AMD EPYC).", "a search for forms and paths with the learned potential PET-MAD-S 1.6, which only proposes structures (129 atoms): 3,232 s on 8 vCPUs (Intel Xeon).", "the choice of the next runs, with any further paths from the learned potential PET-OMat-S 1.0, 7 runs: 2 to 5 s each on 4 vCPUs (AMD EPYC, Intel Xeon).", "a r²SCAN single point in VASP, to screen a proposed structure, 18 runs (129 atoms): 620 to 1,254 s each on 16 vCPUs (AMD EPYC, Intel Xeon).", "a r²SCAN relaxation in VASP, with the guest's force constants, 3 runs (129 atoms): 2,396 to 3,326 s each on 32 vCPUs (AMD EPYC).", "a r²SCAN search for a saddle in VASP, with the guest's force constants and a descent to its ends, 3 runs (129 atoms): 4,262 to 9,632 s each on 32 vCPUs (AMD EPYC).", "a r²SCAN search for a saddle in VASP, from an elastic band, with the guest's force constants and a descent to its ends (129 atoms): 41,339 s on 32 vCPUs (AMD EPYC).", "PBEsol single points in VASP, with and without spin, 2 runs (129 atoms): 1,669 to 2,389 s each on 16 vCPUs (AMD EPYC)."]}